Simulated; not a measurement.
{"material": "Pnma ThSe₂(001) on I4/mcm KInTe₂(100)", "family": "junctions of semiconductors and insulators", "design": {"substrate": "KInTe2", "film": "ThSe2", "fit": 1}, "method": "One abrupt interface between two stoichiometric slabs in vacuum, at 0 K, with the film strained to the substrate. Indices are on the axes of each space group's standard setting. Each crystal was relaxed beforehand in r²SCAN+rVV10 in VASP. The learned potential PET-MAD ranked its faces and endings, and with D3 chose the arrangement, and but for magnetic metals and some other magnets set the film's thinning and inner displacements and each slab's far face, which DFT holds as they are. r²SCAN+rVV10 in our DFT code (PAW, 480 eV, dipole correction) relaxed up to 6 Å on each side of the interface, and the same atoms of each slab alone, for up to three pairs of endings. The values are those of the pair with the highest work of separation less the cost of its two cuts, which is the potential's less what the bare slabs gain in DFT. Band edges are those of the unstrained bulk crystals in HSE06, plus any spin–orbit shift from r²SCAN in VASP, lined up by the atoms' potentials in each slab's middle, and followed to the interface along any field there.", "check_against_measurements": {"summary": "The valence offsets were compared with published measurements on 103 pairs, whatever face was measured, and the conduction offsets on 40, many of them derived from measured gaps. They were 0.91 and 0.93 eV off (root mean square). Half of the valence offsets were within 0.38 eV, but 19 missed by over 1 eV, and the worst by 3.9 eV. Sorted afterwards, those with a face that is said to be made neutral by a partly filled plane, or with a warning of a field, did no better than predicting no change, and those with a gap of over 6 eV were about 1.2 eV off. The work and the dipole are unchecked. About a fifth of the library was added after this comparison: most of its magnets, ordered alloys and semimetals, every crystal of over 24 atoms, and those with Pr, Nd or a noble gas.", "properties": {"valence offset": {"bar": "missed, with a mean error in a change of 0.92 eV, against a bar of 0.35 and 1.76 for predicting no change", "least_change_taken_as_resolved": "0.95 eV"}, "conduction offset": {"bar": "missed, with a mean error in a change of 0.70 eV, against a bar of 0.35 and 1.42 for predicting no change", "least_change_taken_as_resolved": "0.95 eV"}}}, "warnings": ["Nothing tests how far the two crystals would react in time, or whether this interface could be grown. Other faces, endings or oxygen contents can give very different values."], "caution": "Some of these results are doubtful; see the notes after them.", "substrate": {"formula": "KInTe2", "space_group": "I4/mcm", "lattice_lengths_A": [8.621, 8.621, 7.336], "face": "(100)", "cells_in_the_ending": 1, "outer_planes_before_relaxing": "Te₂, K₂In₂ at 1.5 Å", "on_the_relaxed_bare_face": "each element's outermost atom lies at a depth of 0.0 Å for Te, 1.4 Å for In and 1.7 Å for K", "hse06_gap_eV": 1.61, "r2scan_rvv10_gap_without_spin_orbit_coupling_eV": 1.31, "spin_orbit_coupling_included": true, "bare_ionisation_energy_eV": 5.72, "bare_electron_affinity_eV": 4.11}, "film": {"formula": "ThSe2", "space_group": "Pnma", "lattice_lengths_A": [7.611, 4.432, 9.085], "face": "(001)", "cells_in_the_ending": 1, "outer_planes_before_relaxing": "Se, Th at 0.4 Å, Se at 0.9 Å, Se at 2.1 Å", "on_the_relaxed_bare_face": "each element's outermost atom lies at a depth of 0.0 Å for Se and 1.5 Å for Th", "note": "The lattice lengths are the unstrained crystal's, and the bare levels the strained film's.", "hse06_gap_eV": 1.05, "r2scan_rvv10_gap_without_spin_orbit_coupling_eV": 0.93, "spin_orbit_coupling_included": true, "bare_ionisation_energy_eV": 6.25, "bare_electron_affinity_eV": 5.2}, "fit": "2 cells of ThSe₂(001) on 1 of KInTe₂(100), with [100] along [001], in 63.2 Å² and 108 atoms; the film is strained by −2.8% and −3.6% in the plane and +2.8% along its normal", "values": {"valence_offset_eV": 0.27, "conduction_offset_eV": -0.29, "work_of_separation_J_per_m2": 0.54, "shortest_distance_across_A": 3.15, "interface_dipole_eV": 0.81, "alignment": "straddling (type I), with the lower conduction edge in ThSe₂ and the higher valence edge in ThSe₂"}, "standard_errors": {}, "definitions": {"valence_offset_eV": "The film's valence edge less the substrate's.", "conduction_offset_eV": "The film's conduction edge less the substrate's.", "work_of_separation_J_per_m2": "The energy to part the interface into two relaxed slabs, with the film still strained.", "shortest_distance_across_A": "The shortest distance between an atom of the substrate and one of the film.", "interface_dipole_eV": "How far joining raises the film's levels against the substrate's, from where a common vacuum level puts them."}, "search": ["the learned potential PET-MAD, with D3's dispersion, relaxed 32 placings, and has a work of separation of 0.64 J/m² for this one", "KInTe₂ ends, before relaxing and in one cell of its face, in Te₂, K₂In₂ at 1.5 Å", "ThSe₂ ends, before relaxing and in one cell of its face, in Se, Th at 0.4 Å, Se at 0.9 Å, Se at 2.1 Å"], "other_endings": [], "bonding": "shortest distance across 3.15 Å (Se–K, the film's atom first); contacts within 1.17 times their covalent radii and 0.7 Å of both atoms' shortest: Se–K 4.7 per nm² at 3.15–3.46 Å, Th–Te 4.7 per nm² at 3.37–3.53 Å", "structure": {"cell_A": [[7.336, 0.0, 0.0], [0.0, 8.621, 0.0], [0.0, 0.0, 64.0]], "symbols": "Te Te K K In In Te Te Te Te K K In In Te Te Te Te K K In In Te Te Te Te K K In In Te Te Te Te K K In In Te Te Te Te K K In In Te Te Se Th Se Se Th Se Se Th Se Se Th Se Se Th Se Se Th Se Se Th Se Se Th Se Se Th Se Se Th Se Se Th Se Se Th Se Se Th Se Se Th Se Se Th Se Se Th Se Se Th Se Se Th Se Se Th Se Se Th Se", "substrate_atoms": 48, "positions_from_the_learned_potential_A": [[3.67, 7.03, 7.07], [7.33, 1.6, 7.06], [1.84, 4.32, 8.78], [5.5, 4.31, 8.78], [1.83, 0.0, 8.5], [5.5, 0.0, 8.5], [3.67, 1.52, 10.04], [7.33, 7.11, 10.04], [7.34, 2.77, 11.43], [3.67, 5.85, 11.43], [5.5, 8.62, 12.93], [1.83, 8.62, 12.93], [5.5, 4.31, 12.93], [1.83, 4.31, 12.93], [7.34, 5.83, 14.46], [3.67, 2.79, 14.46], [3.67, 7.1, 15.72], [0.0, 1.52, 15.72], [1.83, 4.31, 17.25], [5.5, 4.31, 17.25], [1.83, 8.62, 17.25], [5.5, 8.62, 17.25], [3.67, 1.52, 18.77], [0.0, 7.1, 18.77], [0.0, 2.79, 20.03], [3.67, 5.83, 20.03], [5.5, 8.62, 21.56], [1.83, 8.62, 21.56], [5.5, 4.31, 21.56], [1.83, 4.31, 21.56], [7.34, 5.83, 23.08], [3.67, 2.79, 23.08], [3.67, 7.1, 24.34], [0.0, 1.52, 24.34], [1.83, 4.31, 25.87], [5.5, 4.31, 25.87], [1.83, 8.62, 25.87], [5.5, 8.62, 25.87], [3.65, 1.54, 27.36], [0.02, 7.05, 27.36], [0.0, 2.8, 28.62], [3.46, 5.87, 28.98], [5.56, 8.56, 29.8], [1.94, 8.0, 31.64], [5.39, 4.15, 30.08], [1.76, 4.1, 30.39], [7.1, 5.11, 32.17], [3.67, 2.39, 31.49], [3.06, 7.29, 56.94], [2.17, 5.14, 55.39], [6.54, 5.14, 55.19], [1.59, 7.29, 53.52], [6.12, 7.29, 53.15], [4.01, 5.14, 52.79], [0.31, 5.14, 51.15], [2.39, 7.3, 50.74], [5.28, 7.29, 50.26], [3.14, 5.14, 48.91], [6.03, 5.13, 48.44], [0.76, 7.29, 48.03], [4.42, 7.29, 46.48], [2.36, 5.12, 46.07], [6.81, 5.14, 45.59], [1.61, 7.29, 44.24], [6.06, 7.3, 43.77], [3.99, 5.14, 43.36], [0.33, 5.14, 41.81], [2.39, 7.3, 41.4], [5.28, 7.29, 40.92], [3.14, 5.14, 39.57], [6.03, 5.13, 39.1], [0.74, 7.29, 38.56], [4.5, 7.32, 37.24], [2.47, 5.17, 36.56], [7.01, 4.78, 36.1], [1.83, 7.51, 34.83], [6.28, 7.26, 34.79], [4.14, 5.52, 33.93], [3.06, 2.98, 56.94], [2.17, 0.83, 55.39], [6.54, 0.83, 55.19], [1.59, 2.98, 53.52], [6.12, 2.98, 53.15], [4.01, 0.83, 52.79], [0.31, 0.83, 51.15], [2.39, 2.99, 50.74], [5.28, 2.98, 50.26], [3.14, 0.83, 48.91], [6.03, 0.82, 48.44], [0.76, 2.98, 48.03], [4.42, 2.98, 46.48], [2.36, 0.81, 46.07], [6.81, 0.83, 45.59], [1.61, 2.98, 44.24], [6.06, 2.99, 43.77], [3.99, 0.83, 43.36], [0.33, 0.83, 41.81], [2.39, 2.99, 41.4], [5.28, 2.98, 40.92], [3.14, 0.83, 39.57], [6.03, 0.82, 39.1], [0.77, 2.96, 38.74], [4.42, 3.07, 37.29], [2.22, 0.88, 36.87], [6.75, 1.12, 36.22], [2.33, 2.72, 34.72], [5.35, 2.98, 34.33], [6.28, 0.65, 32.78]], "relaxed_positions_A": [[3.67, 7.03, 7.07], [7.33, 1.6, 7.06], [1.84, 4.32, 8.78], [5.5, 4.31, 8.78], [1.83, 0.0, 8.5], [5.5, 0.0, 8.5], [3.67, 1.52, 10.04], [7.33, 7.11, 10.04], [7.34, 2.77, 11.43], [3.67, 5.85, 11.43], [5.5, 8.62, 12.93], [1.83, 8.62, 12.93], [5.5, 4.31, 12.93], [1.83, 4.31, 12.93], [7.34, 5.83, 14.46], [3.67, 2.79, 14.46], [3.67, 7.1, 15.72], [0.0, 1.52, 15.72], [1.83, 4.31, 17.25], [5.5, 4.31, 17.25], [1.83, 8.62, 17.25], [5.5, 8.62, 17.25], [3.67, 1.52, 18.77], [0.0, 7.1, 18.77], [0.0, 2.79, 20.03], [3.67, 5.83, 20.03], [5.5, 8.62, 21.56], [1.83, 8.62, 21.56], [5.5, 4.31, 21.56], [1.83, 4.31, 21.56], [7.34, 5.83, 23.08], [3.67, 2.79, 23.08], [3.67, 7.1, 24.34], [0.0, 1.52, 24.34], [1.83, 4.31, 25.87], [5.5, 4.31, 25.87], [1.83, 8.62, 25.87], [5.5, 8.62, 25.87], [3.66, 1.53, 27.35], [0.01, 7.05, 27.35], [-0.0, 2.78, 28.61], [3.48, 5.85, 28.98], [5.56, 8.55, 29.82], [1.95, 7.98, 31.68], [5.39, 4.13, 30.09], [1.75, 4.07, 30.4], [7.12, 5.1, 32.16], [3.67, 2.38, 31.47], [3.07, 7.3, 56.94], [2.17, 5.15, 55.39], [6.55, 5.15, 55.19], [1.59, 7.3, 53.53], [6.13, 7.3, 53.15], [4.02, 5.15, 52.79], [0.32, 5.15, 51.15], [2.39, 7.31, 50.74], [5.28, 7.3, 50.26], [3.15, 5.15, 48.91], [6.04, 5.14, 48.44], [0.77, 7.3, 48.03], [4.43, 7.3, 46.48], [2.37, 5.14, 46.07], [6.81, 5.15, 45.59], [1.62, 7.3, 44.24], [6.06, 7.31, 43.77], [4.0, 5.15, 43.36], [0.33, 5.15, 41.81], [2.39, 7.31, 41.4], [5.28, 7.3, 40.92], [3.15, 5.15, 39.58], [6.04, 5.14, 39.1], [0.74, 7.29, 38.59], [4.51, 7.33, 37.22], [2.48, 5.16, 36.54], [6.99, 4.8, 36.1], [1.8, 7.51, 34.87], [6.27, 7.28, 34.8], [4.14, 5.55, 33.91], [3.07, 2.99, 56.94], [2.17, 0.84, 55.39], [6.55, 0.84, 55.19], [1.59, 2.99, 53.53], [6.13, 2.99, 53.15], [4.02, 0.84, 52.79], [0.32, 0.84, 51.15], [2.39, 3.0, 50.74], [5.28, 2.99, 50.26], [3.15, 0.84, 48.91], [6.04, 0.83, 48.44], [0.77, 2.99, 48.03], [4.43, 2.99, 46.48], [2.37, 0.82, 46.07], [6.81, 0.84, 45.59], [1.62, 2.99, 44.24], [6.06, 3.0, 43.77], [4.0, 0.84, 43.36], [0.33, 0.84, 41.81], [2.39, 3.0, 41.4], [5.28, 2.99, 40.92], [3.15, 0.84, 39.58], [6.04, 0.83, 39.1], [0.77, 2.97, 38.75], [4.42, 3.06, 37.29], [2.21, 0.9, 36.88], [6.75, 1.13, 36.21], [2.34, 2.74, 34.73], [5.33, 2.99, 34.34], [6.3, 0.69, 32.79]], "largest_force_eV_per_A": 0.034}, "notes_on_the_results": {"warnings": ["The joined cell has rearranged, moving an atom of K in KInTe₂ by 1.6 Å and an atom of Se in ThSe₂ by 2.6 Å, and another search could end elsewhere.", "Alone, the slab of ThSe₂ has rearranged, moving an atom of Se by 1.5 Å. Its bare levels are that slab's, and the work is measured against it."]}, "run_times": ["structure search with the learned potential PET-MAD and D3 (108 atoms): 121 s on 16 vCPUs (AMD EPYC).", "r²SCAN+rVV10 potentials and edges of a bulk crystal in our DFT code, 2 runs (8 to 12 atoms): 5 to 7 s each on 16 vCPUs (AMD EPYC).", "HSE06 band edges of a bulk crystal in our DFT code, 2 runs (8 to 12 atoms): 10 to 12 s each on 16 vCPUs (AMD EPYC).", "r²SCAN+rVV10 relaxation of a slab in our DFT code, 3 runs (48 to 108 atoms): 36 to 265 s each on 16 vCPUs (AMD EPYC, Intel Xeon).", "r²SCAN+rVV10 single point of a slab in our DFT code, 3 runs (48 to 108 atoms): 43 to 366 s each on 16 vCPUs (AMD EPYC, Intel Xeon)."]}